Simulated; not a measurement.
{"material": "Fm-3m SrS(100) on I-42d AgGaS₂(101)", "family": "junctions of semiconductors and insulators", "design": {"substrate": "AgGaS2", "film": "SrS", "fit": 1}, "method": "One abrupt interface between two stoichiometric slabs in vacuum, at 0 K, with the film strained to the substrate. Indices are on the axes of each space group's standard setting. Each crystal was relaxed beforehand in r²SCAN+rVV10 in VASP. The learned potential PET-MAD ranked its faces and endings, and with D3 chose the arrangement, and but for magnetic metals and some other magnets set the film's thinning and inner displacements and each slab's far face, which DFT holds as they are. r²SCAN+rVV10 in our DFT code (PAW, 480 eV, dipole correction) relaxed up to 6 Å on each side of the interface, and the same atoms of each slab alone, for up to three pairs of endings. The values are those of the pair with the highest work of separation less the cost of its two cuts, which is the potential's less what the bare slabs gain in DFT. Band edges are those of the unstrained bulk crystals in HSE06, plus any spin–orbit shift from r²SCAN in VASP, lined up by the atoms' potentials in each slab's middle, and followed to the interface along any field there.", "check_against_measurements": {"summary": "The valence offsets were compared with published measurements on 103 pairs, whatever face was measured, and the conduction offsets on 40, many of them derived from measured gaps. They were 0.91 and 0.93 eV off (root mean square). Half of the valence offsets were within 0.38 eV, but 19 missed by over 1 eV, and the worst by 3.9 eV. Sorted afterwards, those with a face that is said to be made neutral by a partly filled plane, or with a warning of a field, did no better than predicting no change, and those with a gap of over 6 eV were about 1.2 eV off. The work and the dipole are unchecked. About a fifth of the library was added after this comparison: most of its magnets, ordered alloys and semimetals, every crystal of over 24 atoms, and those with Pr, Nd or a noble gas.", "properties": {"valence offset": {"bar": "missed, with a mean error in a change of 0.92 eV, against a bar of 0.35 and 1.76 for predicting no change", "least_change_taken_as_resolved": "0.95 eV"}, "conduction offset": {"bar": "missed, with a mean error in a change of 0.70 eV, against a bar of 0.35 and 1.42 for predicting no change", "least_change_taken_as_resolved": "0.95 eV"}}}, "known_limit": "Our DFT code often warns that a k-mesh, which is shifted off Γ, lacks the crystal's symmetry. For 107 bulk crystals with that warning, the HSE06 gaps were within 0.1 eV of VASP's. Its effect on the slabs is untested.", "warnings": ["Nothing tests how far the two crystals would react in time, or whether this interface could be grown. Other faces, endings or oxygen contents can give very different values."], "caution": "Some of these results are doubtful; see the notes after them.", "substrate": {"formula": "AgGaS2", "space_group": "I-42d", "lattice_lengths_A": [5.735, 5.735, 10.313], "face": "(101)", "cells_in_the_ending": 1, "outer_planes_before_relaxing": "Ag, S at 0.6 Å, Ag at 1.3 Å, S at 2.1 Å", "on_the_relaxed_bare_face": "each element's outermost atom lies at a depth of 0.0 Å for S, 0.4 Å for Ag and 2.0 Å for Ga", "hse06_gap_eV": 2.27, "r2scan_rvv10_gap_without_spin_orbit_coupling_eV": 1.56, "spin_orbit_coupling_included": true, "bare_ionisation_energy_eV": 6.22, "bare_electron_affinity_eV": 3.95}, "film": {"formula": "SrS", "space_group": "Fm-3m", "lattice_lengths_A": [6.025, 6.025, 6.025], "face": "(100)", "cells_in_the_ending": 1, "outer_planes_before_relaxing": "SrS, SrS at 3.0 Å", "on_the_relaxed_bare_face": "each element's outermost atom lies at a depth of 0.0 Å for S and 0.0 Å for Sr", "note": "The lattice lengths are the unstrained crystal's, and the bare levels the strained film's.", "hse06_gap_eV": 3.42, "r2scan_rvv10_gap_without_spin_orbit_coupling_eV": 2.86, "spin_orbit_coupling_included": true, "bare_ionisation_energy_eV": 4.93, "bare_electron_affinity_eV": 1.51}, "fit": "4 cells of SrS(100) on 2 of AgGaS₂(101), with [001] along [010], in 67.7 Å² and 128 atoms; the film is strained by −2.1% and −4.8% in the plane and +1.2% along its normal", "values": {"valence_offset_eV": -0.28, "conduction_offset_eV": 0.87, "work_of_separation_J_per_m2": 0.58, "shortest_distance_across_A": 2.49, "interface_dipole_eV": -1.57, "alignment": "straddling (type I), with the lower conduction edge in AgGaS₂ and the higher valence edge in AgGaS₂"}, "standard_errors": {}, "definitions": {"valence_offset_eV": "The film's valence edge less the substrate's.", "conduction_offset_eV": "The film's conduction edge less the substrate's.", "work_of_separation_J_per_m2": "The energy to part the interface into two relaxed slabs, with the film still strained.", "shortest_distance_across_A": "The shortest distance between an atom of the substrate and one of the film.", "interface_dipole_eV": "How far joining raises the film's levels against the substrate's, from where a common vacuum level puts them."}, "search": ["the learned potential PET-MAD, with D3's dispersion, relaxed 32 placings of 2 pairs of endings, and has a work of separation of 0.57 J/m² for this one", "AgGaS₂ ends, before relaxing and in one cell of its face, in Ag, S at 0.6 Å, Ag at 1.3 Å, S at 2.1 Å", "SrS ends, before relaxing and in one cell of its face, in SrS, SrS at 3.0 Å"], "other_endings": ["in the same DFT with AgGaS₂ ending in S, Ga at 0.4 Å, S at 1.1 Å, Ga at 1.7 Å, which ranks 0.08 J/m² behind: valence offset +0.46 eV, conduction offset +1.60 eV, dipole −1.20 eV and work of separation 0.50 J/m², with a bare ionisation energy of 6.58 eV for AgGaS₂ and S–Ga nearest across (its joined cell's furthest atom, of Ga, moved 0.90 Å)"], "bonding": "shortest distance across 2.49 Å (S–Ag, the film's atom first); contacts within 1.17 times their covalent radii and 0.7 Å of both atoms' shortest: S–Ag 4.4 per nm² at 2.49–2.61 Å, Sr–S 3.0 per nm² at 3.00–3.02 Å, Sr–Ag 3.0 per nm² at 3.26–3.74 Å", "structure": {"cell_A": [[5.735, 0.0, 0.0], [0.0, 11.8, 0.0], [0.0, 0.0, 56.0]], "symbols": "S Ga S Ga S Ag S Ag S Ga S Ga S Ag S Ag S Ga S Ga S Ag S Ag S Ga S Ga S Ag S Ag S Ga S Ga S Ag S Ag S Ga S Ga S Ag S Ag S Ga S Ga S Ag S Ag S Ga S Ga S Ag S Ag S Ga S Ga S Ag S Ag S Ga S Ga S Ag S Ag Sr S Sr S Sr S Sr S Sr S Sr S Sr S Sr S Sr S Sr S Sr S Sr S Sr S Sr S Sr S Sr S Sr S Sr S Sr S Sr S Sr S Sr S Sr S Sr S", "substrate_atoms": 80, "positions_from_the_learned_potential_A": [[4.38, 3.41, 7.32], [5.39, 5.06, 8.33], [1.59, 1.16, 8.12], [2.87, 2.86, 8.89], [1.55, 4.71, 9.45], [0.13, 0.82, 10.16], [4.06, 2.48, 10.83], [5.73, 4.29, 11.42], [1.43, 0.33, 12.28], [2.87, 2.05, 12.71], [1.65, 3.87, 13.34], [2.87, 5.69, 13.97], [4.3, 1.51, 14.4], [5.73, 3.44, 15.22], [4.08, 5.26, 15.85], [2.87, 1.19, 16.47], [1.43, 3.12, 17.29], [2.87, 4.83, 17.73], [4.52, 0.76, 18.35], [5.73, 2.58, 18.98], [4.3, 4.3, 19.42], [2.87, 0.33, 20.23], [1.22, 2.15, 20.86], [2.87, 3.97, 21.48], [4.3, 0.0, 22.3], [5.73, 1.72, 22.74], [4.52, 3.54, 23.36], [5.73, 5.37, 23.99], [1.43, 1.18, 24.43], [2.87, 3.11, 25.24], [1.22, 4.94, 25.87], [0.19, 0.74, 26.62], [4.31, 2.66, 27.22], [0.03, 4.32, 27.7], [1.68, 0.35, 28.67], [2.99, 2.21, 29.04], [1.43, 3.87, 29.43], [0.02, 0.07, 30.69], [4.26, 2.14, 30.84], [5.08, 4.66, 31.01], [1.52, 9.31, 7.32], [2.53, 10.96, 8.33], [4.46, 7.06, 8.12], [0.01, 8.76, 8.89], [4.42, 10.61, 9.45], [2.99, 6.72, 10.16], [1.19, 8.38, 10.83], [2.86, 10.19, 11.42], [4.3, 6.23, 12.28], [5.73, 7.95, 12.71], [4.52, 9.77, 13.34], [5.73, 11.59, 13.97], [1.43, 7.41, 14.4], [2.87, 9.34, 15.22], [1.22, 11.16, 15.85], [5.73, 7.09, 16.47], [4.3, 9.02, 17.29], [5.73, 10.73, 17.73], [1.65, 6.66, 18.35], [2.87, 8.48, 18.98], [1.43, 10.2, 19.42], [5.73, 6.23, 20.23], [4.08, 8.05, 20.86], [5.73, 9.87, 21.48], [1.43, 5.9, 22.3], [2.87, 7.62, 22.74], [1.65, 9.44, 23.36], [2.87, 11.27, 23.99], [4.3, 7.08, 24.43], [5.73, 9.01, 25.24], [4.08, 10.84, 25.87], [2.87, 6.72, 26.49], [1.5, 8.7, 27.26], [2.9, 10.43, 27.78], [4.6, 6.25, 28.28], [0.06, 8.12, 28.9], [4.42, 9.89, 29.44], [2.66, 6.06, 29.68], [0.94, 7.42, 30.82], [2.97, 8.85, 31.08], [5.52, 11.55, 48.63], [5.52, 8.6, 48.68], [2.65, 11.55, 45.65], [5.52, 11.55, 45.63], [5.51, 11.55, 42.6], [2.65, 11.55, 42.6], [2.65, 11.55, 39.55], [5.51, 11.55, 39.55], [5.55, 11.53, 36.45], [2.69, 11.56, 36.46], [2.76, 11.71, 33.3], [5.65, 11.48, 33.31], [5.52, 5.65, 48.63], [5.52, 2.7, 48.68], [2.65, 5.65, 45.65], [5.52, 5.65, 45.63], [5.51, 5.65, 42.6], [2.65, 5.65, 42.6], [2.65, 5.65, 39.55], [5.51, 5.65, 39.55], [5.47, 5.62, 36.48], [2.61, 5.69, 36.49], [2.52, 5.63, 33.42], [5.37, 5.55, 33.43], [2.65, 2.7, 48.63], [2.65, 11.55, 48.68], [5.52, 2.7, 45.65], [2.65, 2.7, 45.63], [2.65, 2.7, 42.6], [5.51, 2.7, 42.6], [5.51, 2.7, 39.55], [2.65, 2.7, 39.55], [2.61, 2.71, 36.57], [5.47, 2.67, 36.57], [5.4, 2.63, 33.53], [2.5, 2.77, 33.74], [2.65, 8.6, 48.63], [2.65, 5.65, 48.68], [5.52, 8.6, 45.65], [2.65, 8.6, 45.63], [2.65, 8.6, 42.6], [5.51, 8.6, 42.6], [5.51, 8.6, 39.55], [2.65, 8.6, 39.55], [2.69, 8.62, 36.52], [5.56, 8.58, 36.48], [5.64, 8.56, 33.4], [2.8, 8.69, 33.59]], "relaxed_positions_A": [[4.38, 3.41, 7.32], [5.39, 5.06, 8.33], [1.59, 1.16, 8.12], [2.87, 2.86, 8.89], [1.55, 4.71, 9.45], [0.13, 0.82, 10.16], [4.06, 2.48, 10.83], [5.73, 4.29, 11.42], [1.43, 0.33, 12.28], [2.87, 2.05, 12.71], [1.65, 3.87, 13.34], [2.87, 5.69, 13.97], [4.3, 1.51, 14.4], [5.73, 3.44, 15.22], [4.08, 5.26, 15.85], [2.87, 1.19, 16.47], [1.43, 3.12, 17.29], [2.87, 4.83, 17.73], [4.52, 0.76, 18.35], [5.73, 2.58, 18.98], [4.3, 4.3, 19.42], [2.87, 0.33, 20.23], [1.22, 2.15, 20.86], [2.87, 3.97, 21.48], [4.3, 0.0, 22.3], [5.73, 1.72, 22.74], [4.52, 3.54, 23.36], [5.73, 5.37, 23.99], [1.43, 1.18, 24.43], [2.87, 3.11, 25.24], [1.22, 4.94, 25.87], [0.18, 0.74, 26.63], [4.31, 2.67, 27.22], [0.03, 4.33, 27.71], [1.67, 0.35, 28.65], [2.99, 2.22, 29.05], [1.44, 3.89, 29.43], [0.05, 0.06, 30.71], [4.28, 2.13, 30.82], [5.07, 4.65, 31.03], [1.52, 9.31, 7.32], [2.53, 10.96, 8.33], [4.46, 7.06, 8.12], [0.01, 8.76, 8.89], [4.42, 10.61, 9.45], [2.99, 6.72, 10.16], [1.19, 8.38, 10.83], [2.86, 10.19, 11.42], [4.3, 6.23, 12.28], [5.73, 7.95, 12.71], [4.52, 9.77, 13.34], [5.73, 11.59, 13.97], [1.43, 7.41, 14.4], [2.87, 9.34, 15.22], [1.22, 11.16, 15.85], [5.73, 7.09, 16.47], [4.3, 9.02, 17.29], [5.73, 10.73, 17.73], [1.65, 6.66, 18.35], [2.87, 8.48, 18.98], [1.43, 10.2, 19.42], [5.73, 6.23, 20.23], [4.08, 8.05, 20.86], [5.73, 9.87, 21.48], [1.43, 5.9, 22.3], [2.87, 7.62, 22.74], [1.65, 9.44, 23.36], [2.87, 11.27, 23.99], [4.3, 7.08, 24.43], [5.73, 9.01, 25.24], [4.08, 10.84, 25.87], [2.89, 6.71, 26.5], [1.5, 8.7, 27.25], [2.9, 10.43, 27.78], [4.6, 6.24, 28.28], [0.07, 8.12, 28.91], [4.42, 9.88, 29.42], [2.7, 6.07, 29.74], [0.95, 7.45, 30.82], [3.02, 8.85, 31.11], [5.52, 11.54, 48.63], [5.52, 8.59, 48.68], [2.65, 11.54, 45.65], [5.52, 11.54, 45.63], [5.51, 11.54, 42.6], [2.65, 11.54, 42.6], [2.65, 11.54, 39.55], [5.51, 11.54, 39.55], [5.55, 11.52, 36.48], [2.68, 11.55, 36.44], [2.75, 11.69, 33.33], [5.64, 11.47, 33.29], [5.52, 5.64, 48.63], [5.52, 2.69, 48.68], [2.65, 5.64, 45.65], [5.52, 5.64, 45.63], [5.51, 5.64, 42.6], [2.65, 5.64, 42.6], [2.65, 5.64, 39.55], [5.51, 5.64, 39.55], [5.48, 5.61, 36.51], [2.61, 5.67, 36.48], [2.53, 5.62, 33.45], [5.37, 5.55, 33.42], [2.65, 2.69, 48.63], [2.65, 11.54, 48.68], [5.52, 2.69, 45.65], [2.65, 2.69, 45.63], [2.65, 2.69, 42.6], [5.51, 2.69, 42.6], [5.51, 2.69, 39.55], [2.65, 2.69, 39.55], [2.61, 2.7, 36.58], [5.47, 2.66, 36.56], [5.41, 2.62, 33.56], [2.5, 2.75, 33.73], [2.65, 8.59, 48.63], [2.65, 5.64, 48.68], [5.52, 8.59, 45.65], [2.65, 8.59, 45.63], [2.65, 8.59, 42.6], [5.51, 8.59, 42.6], [5.51, 8.59, 39.55], [2.65, 8.59, 39.55], [2.69, 8.61, 36.54], [5.56, 8.57, 36.47], [5.63, 8.56, 33.42], [2.79, 8.67, 33.59]], "largest_force_eV_per_A": 0.056}, "notes_on_the_results": {"warnings": ["In the slab of SrS, the elements' potentials have shifted from the bulk's by amounts that differ by 0.26 eV, and their mean places its edges.", "The joined cell has rearranged, moving an atom of Ag in AgGaS₂ by 1.3 Å, and another search could end elsewhere."]}, "run_times": ["structure search with the learned potential PET-MAD and D3 (128 atoms): 182 s on 16 vCPUs (Intel Xeon).", "r²SCAN+rVV10 potentials and edges of a bulk crystal in our DFT code, 2 runs (2 to 8 atoms): 4 to 6 s each on 16 vCPUs (AMD EPYC).", "HSE06 band edges of a bulk crystal in our DFT code, 2 runs (2 to 8 atoms): 4 to 11 s each on 16 vCPUs (AMD EPYC).", "r²SCAN+rVV10 relaxation of a slab in our DFT code, 5 runs (48 to 128 atoms): 36 to 636 s each on 16 vCPUs (AMD EPYC, Intel Xeon).", "r²SCAN+rVV10 single point of a slab in our DFT code, 5 runs (48 to 128 atoms): 14 to 113 s each on 16 vCPUs (AMD EPYC, Intel Xeon)."]}